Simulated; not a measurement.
{"formula": "AgPd2(PO4)2", "space_group": "Fddd", "property": "band gap", "method": {"name": "HSE06, without phonons or spin–orbit coupling", "program": "dft", "known_error": "We have no test on such magnets, and in our tests on 44 magnetic insulators of 3d metals HSE06 missed the measured gap by 0.7 eV on average."}, "notes": ["The remaining notes are on the crystal's structure and ground state.", "Without a U, r²SCAN can turn an insulating oxide or halide with moments into a metal.", "r²SCAN can give a metal moments that are too large, or that the real one lacks, and can choose the wrong order."], "caution": "Some of these results are doubtful; see the notes after them.", "values": {"band_gap_eV": 0.14, "gap_type": "direct", "valence_top_at": "Γ", "conduction_bottom_at": "Γ", "least_direct_gap_eV": 0.14, "sizes_of_the_largest_moments_within_atomic_spheres_μB": {"Ag": 0.53}}, "structure": {"origin_choice": 2, "cell": {"a": 6.929, "b": 11.041, "c": 16.104}, "sites": [["Ag", "8a", 0.125, 0.125, 0.125], ["Pd", "16d", 0.5, 0.5, 0.5], ["P", "16g", 0.125, 0.125, 0.3321], ["O", "32h", 0.0558, 0.3714, 0.2229], ["O", "32h", 0.1238, 0.0089, 0.3869]], "relaxed_in": "r²SCAN", "starting_structure": "a guess, made by putting other elements into another crystal's structure, and relaxing or resizing it with learned potentials"}, "ground_state": {"method": "r²SCAN", "program": "dft", "energy_above_hull_meV_per_atom": 0, "band_gap_eV": 0.0, "magnetic_order": "ferromagnetic"}, "notes_on_the_results": {"notes": ["Both edges belong to the minority spin.", "HSE06 can hold up moments and open a false gap in a compound of a 4d or 5d metal that is really a metal, as many ruthenates and molybdates are.", "The remaining notes are on the crystal's structure and ground state.", "The ground state's Fermi level lies about 0.3 eV below a gap of about 0.8 eV, with 2 holes between them for every 26 atoms."]}, "run_times": {"this_property": ["HSE06 single point with band energies, 2 runs (26 atoms, 63 k-points, spin-polarised): 3.2 min (bands at 15 k-points) and 3.5 min (bands at 4 k-points) on 16 vCPUs (AMD EPYC).", "PBEsol+U single point, 2 runs (26 atoms, 15 k-points, spin-polarised): 15 to 16 s each on 4 vCPUs (AMD EPYC).", "PBEsol+U search for the lowest filling of the orbitals (26 atoms, 15 k-points, spin-polarised, light settings): 17 s on 4 vCPUs (AMD EPYC).", "HSE06 single point with band energies (26 atoms, 63 k-points, bands at 15 k-points, spin-polarised): 15 min on 32 vCPUs (AMD EPYC).", "Together these used 10 vCPU-hours."]}}